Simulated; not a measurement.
{"material": "R-3m MgCN₂(11-20) on Pnma GeS(100)", "family": "junctions of semiconductors and insulators", "design": {"substrate": "GeS", "film": "MgCN2", "fit": 1}, "method": "One abrupt interface between two stoichiometric slabs in vacuum, at 0 K, with the film strained to the substrate. Indices are on the axes of each space group's standard setting. Each crystal was relaxed beforehand in r²SCAN+rVV10 in VASP. The learned potential PET-MAD ranked its faces and endings, and with D3 chose the arrangement, and but for magnetic metals and some other magnets set the film's thinning and inner displacements and each slab's far face, which DFT holds as they are. r²SCAN+rVV10 in our DFT code (PAW, 480 eV, dipole correction) relaxed up to 6 Å on each side of the interface, and the same atoms of each slab alone, for up to three pairs of endings. The values are those of the pair with the highest work of separation less the cost of its two cuts, which is the potential's less what the bare slabs gain in DFT. Band edges are those of the unstrained bulk crystals in HSE06, plus any spin–orbit shift from r²SCAN in VASP, lined up by the atoms' potentials in each slab's middle, and followed to the interface along any field there.", "check_against_measurements": {"summary": "The valence offsets were compared with published measurements on 103 pairs, whatever face was measured, and the conduction offsets on 40, many of them derived from measured gaps. They were 0.91 and 0.93 eV off (root mean square). Half of the valence offsets were within 0.38 eV, but 19 missed by over 1 eV, and the worst by 3.9 eV. Sorted afterwards, those with a face that is said to be made neutral by a partly filled plane, or with a warning of a field, did no better than predicting no change, and those with a gap of over 6 eV were about 1.2 eV off. The work and the dipole are unchecked. About a fifth of the library was added after this comparison: most of its magnets, ordered alloys and semimetals, every crystal of over 24 atoms, and those with Pr, Nd or a noble gas.", "properties": {"valence offset": {"bar": "missed, with a mean error in a change of 0.92 eV, against a bar of 0.35 and 1.76 for predicting no change", "least_change_taken_as_resolved": "0.95 eV"}, "conduction offset": {"bar": "missed, with a mean error in a change of 0.70 eV, against a bar of 0.35 and 1.42 for predicting no change", "least_change_taken_as_resolved": "0.95 eV"}}}, "known_limit": "Our DFT code often warns that a k-mesh, which is shifted off Γ, lacks the crystal's symmetry. For 107 bulk crystals with that warning, the HSE06 gaps were within 0.1 eV of VASP's. Its effect on the slabs is untested.", "warnings": ["Nothing tests how far the two crystals would react in time, or whether this interface could be grown. Other faces, endings or oxygen contents can give very different values."], "substrate": {"formula": "GeS", "space_group": "Pnma", "lattice_lengths_A": [10.519, 3.602, 4.409], "face": "(100)", "cells_in_the_ending": 1, "outer_planes_before_relaxing": "GeS, GeS at 2.5 Å", "on_the_relaxed_bare_face": "each element's outermost atom lies at a depth of 0.0 Å for Ge and 0.3 Å for S", "hse06_gap_eV": 1.69, "r2scan_rvv10_gap_without_spin_orbit_coupling_eV": 1.3, "spin_orbit_coupling_included": true, "bare_ionisation_energy_eV": 5.16, "bare_electron_affinity_eV": 3.47}, "film": {"formula": "MgCN2", "space_group": "R-3m", "lattice_lengths_A": [3.243, 3.243, 14.116], "face": "(11-20)", "cells_in_the_ending": 1, "outer_planes_before_relaxing": "MgCN₂, MgCN₂ at 1.6 Å", "on_the_relaxed_bare_face": "each element's outermost atom lies at a depth of 0.0 Å for C, 0.0 Å for N and 0.3 Å for Mg", "note": "The lattice lengths are the unstrained crystal's, and the bare levels the strained film's.", "hse06_gap_eV": 5.03, "r2scan_rvv10_gap_without_spin_orbit_coupling_eV": 4.21, "spin_orbit_coupling_included": false, "bare_ionisation_energy_eV": 6.05, "bare_electron_affinity_eV": 1.03}, "fit": "3 cells of MgCN₂(11-20) on 5 of GeS(100), with [1-100] along [011], in 79.4 Å² and 244 atoms; the film is strained by +1.4% and −1.2% in the plane and +0.0% along its normal", "values": {"valence_offset_eV": -0.72, "conduction_offset_eV": 2.62, "work_of_separation_J_per_m2": 0.37, "shortest_distance_across_A": 2.91, "interface_dipole_eV": 0.18, "alignment": "straddling (type I), with the lower conduction edge in GeS and the higher valence edge in GeS"}, "standard_errors": {}, "definitions": {"valence_offset_eV": "The film's valence edge less the substrate's.", "conduction_offset_eV": "The film's conduction edge less the substrate's.", "work_of_separation_J_per_m2": "The energy to part the interface into two relaxed slabs, with the film still strained.", "shortest_distance_across_A": "The shortest distance between an atom of the substrate and one of the film.", "interface_dipole_eV": "How far joining raises the film's levels against the substrate's, from where a common vacuum level puts them."}, "search": ["the learned potential PET-MAD, with D3's dispersion, relaxed 32 placings, and has a work of separation of 0.38 J/m² for this one", "GeS ends, before relaxing and in one cell of its face, in GeS, GeS at 2.5 Å", "MgCN₂ ends, before relaxing and in one cell of its face, in MgCN₂, MgCN₂ at 1.6 Å"], "other_endings": [], "bonding": "shortest distance across 2.91 Å (N–Ge, the film's atom first); contacts within 1.17 times their covalent radii and 0.7 Å of both atoms' shortest: Mg–Ge 1.3 per nm² at 3.01 Å", "structure": {"cell_A": [[3.602, 4.409, 0.0], [-10.806, 8.819, 0.0], [0.0, 0.0, 57.6]], "symbols": "Ge S S Ge Ge S S Ge Ge S S Ge Ge S S Ge Ge S S Ge Ge S S Ge Ge S S Ge Ge S S Ge Ge S S Ge Ge S S Ge Ge S S Ge Ge S S Ge Ge S S Ge Ge S S Ge Ge S S Ge Ge S S Ge Ge S S Ge Ge S S Ge Ge S S Ge Ge S S Ge Ge S S Ge Ge S S Ge Ge S S Ge Ge S S Ge Ge S S Ge Mg C N N Mg C N N Mg C N N Mg C N N Mg C N N Mg C N N Mg C N N Mg C N N Mg C N N Mg C N N Mg C N N Mg C N N Mg C N N Mg C N N Mg C N N Mg C N N Mg C N N Mg C N N Mg C N N Mg C N N Mg C N N Mg C N N Mg C N N Mg C N N Mg C N N Mg C N N Mg C N N Mg C N N Mg C N N Mg C N N Mg C N N Mg C N N Mg C N N Mg C N N Mg C N N Mg C N N", "substrate_atoms": 100, "positions_from_the_learned_potential_A": [[-8.11, 7.06, 6.54], [-9.9, 8.66, 6.85], [-4.5, 10.87, 8.88], [-6.3, 9.28, 9.18], [-8.1, 8.24, 11.9], [-6.3, 11.05, 12.2], [-4.5, 8.85, 14.27], [-6.3, 10.44, 14.56], [-8.1, 7.19, 17.16], [-9.91, 8.79, 17.46], [-4.5, 10.99, 19.53], [-6.3, 9.4, 19.82], [-8.1, 8.24, 22.42], [-6.3, 11.05, 22.72], [-4.5, 8.85, 24.79], [-6.3, 10.44, 25.08], [-8.08, 7.02, 27.87], [-9.89, 8.66, 28.07], [-4.52, 10.84, 30.22], [-6.35, 9.29, 30.51], [-0.9, 7.06, 6.54], [-2.7, 8.66, 6.85], [-0.9, 6.47, 8.88], [-2.7, 4.87, 9.18], [-4.5, 3.83, 11.9], [-2.7, 6.64, 12.2], [-0.9, 4.44, 14.27], [-2.7, 6.03, 14.56], [-0.9, 7.19, 17.16], [-2.7, 8.79, 17.46], [-0.9, 6.58, 19.53], [-2.7, 4.99, 19.82], [-4.5, 3.83, 22.42], [-2.7, 6.64, 22.72], [-0.9, 4.44, 24.79], [-2.7, 6.03, 25.08], [-0.92, 7.14, 27.72], [-2.72, 8.7, 28.07], [-0.89, 6.57, 30.07], [-2.63, 4.83, 30.39], [-4.5, 7.06, 6.54], [-6.3, 8.66, 6.85], [-4.5, 6.47, 8.88], [-2.7, 9.28, 9.18], [-4.5, 8.24, 11.9], [-6.3, 6.64, 12.2], [-4.5, 4.44, 14.27], [-6.3, 6.03, 14.56], [-4.5, 7.19, 17.16], [-6.3, 8.79, 17.46], [-4.5, 6.58, 19.53], [-2.7, 9.4, 19.82], [-4.5, 8.24, 22.42], [-6.3, 6.64, 22.72], [-4.5, 4.44, 24.79], [-6.3, 6.03, 25.08], [-4.52, 7.09, 27.9], [-6.32, 8.67, 28.11], [-4.48, 6.4, 30.33], [-2.71, 9.12, 30.54], [-8.11, 11.46, 6.54], [0.9, 4.25, 6.85], [-8.1, 10.87, 8.88], [-9.9, 9.28, 9.18], [2.7, 3.83, 11.9], [0.9, 2.24, 12.2], [-8.1, 8.85, 14.27], [0.9, 1.63, 14.56], [-8.1, 11.6, 17.16], [0.9, 4.38, 17.46], [-8.1, 10.99, 19.53], [-9.91, 9.4, 19.82], [2.7, 3.83, 22.42], [0.9, 2.24, 22.72], [-8.1, 8.85, 24.79], [0.9, 1.63, 25.08], [-8.1, 11.48, 27.82], [0.92, 4.31, 28.12], [-8.15, 10.91, 30.16], [-9.91, 9.28, 30.38], [-0.9, 2.65, 6.54], [-2.7, 4.25, 6.85], [-0.9, 2.06, 8.88], [0.9, 4.87, 9.18], [-0.9, 3.83, 11.9], [-2.7, 2.24, 12.2], [2.7, 4.44, 14.27], [0.9, 6.03, 14.56], [-0.9, 2.78, 17.16], [-2.7, 4.38, 17.46], [-0.9, 2.17, 19.53], [0.9, 4.99, 19.82], [-0.9, 3.83, 22.42], [-2.7, 2.24, 22.72], [2.7, 4.44, 24.79], [0.9, 6.03, 25.08], [-0.89, 2.72, 27.76], [-2.69, 4.33, 28.04], [-0.87, 2.1, 30.1], [0.91, 5.02, 30.39], [-2.62, 8.7, 50.76], [-2.02, 5.76, 51.06], [-2.8, 6.7, 51.03], [-1.24, 4.81, 51.03], [-4.42, 6.49, 49.5], [-3.82, 3.55, 49.33], [-4.71, 4.38, 49.33], [-2.92, 2.73, 49.33], [-2.62, 8.69, 47.69], [-2.02, 5.76, 47.75], [-2.94, 6.55, 47.76], [-1.09, 4.96, 47.75], [-4.42, 6.49, 46.12], [-3.81, 3.55, 46.11], [-4.7, 4.38, 46.12], [-2.93, 2.72, 46.11], [-2.62, 8.69, 44.49], [-2.01, 5.76, 44.49], [-2.9, 6.59, 44.5], [-1.13, 4.92, 44.49], [-4.42, 6.49, 42.87], [-3.81, 3.55, 42.87], [-4.7, 4.38, 42.87], [-2.93, 2.72, 42.87], [-2.62, 8.69, 41.25], [-2.01, 5.76, 41.25], [-2.9, 6.59, 41.25], [-1.13, 4.92, 41.25], [-4.42, 6.49, 39.63], [-3.81, 3.55, 39.63], [-4.7, 4.38, 39.63], [-2.93, 2.72, 39.63], [-2.6, 8.71, 37.98], [-2.02, 5.76, 38.0], [-2.94, 6.55, 37.98], [-1.1, 4.97, 38.02], [-4.39, 6.51, 36.38], [-3.81, 3.56, 36.37], [-4.73, 4.36, 36.33], [-2.9, 2.75, 36.39], [-2.56, 8.73, 34.64], [-2.02, 5.76, 34.76], [-2.9, 6.6, 34.71], [-1.14, 4.92, 34.81], [0.37, 4.97, 33.35], [-3.82, 3.53, 33.1], [-4.59, 4.49, 33.08], [-3.05, 2.59, 33.17], [-7.42, 10.17, 50.76], [-6.82, 7.23, 51.06], [-7.6, 8.17, 51.03], [-6.04, 6.28, 51.03], [-9.22, 7.96, 49.5], [-5.02, 9.43, 49.33], [-5.91, 10.26, 49.33], [-4.13, 8.61, 49.33], [-7.42, 10.16, 47.69], [-6.82, 7.23, 47.75], [-7.75, 8.02, 47.76], [-5.9, 6.43, 47.75], [-9.22, 7.96, 46.12], [-5.01, 9.43, 46.11], [-5.9, 10.26, 46.12], [-4.13, 8.6, 46.11], [-7.42, 10.16, 44.49], [-6.82, 7.23, 44.49], [-7.7, 8.06, 44.5], [-5.93, 6.39, 44.49], [-9.22, 7.96, 42.87], [-5.01, 9.43, 42.87], [-5.9, 10.26, 42.87], [-4.13, 8.6, 42.87], [-7.42, 10.16, 41.25], [-6.82, 7.23, 41.25], [-7.7, 8.06, 41.25], [-5.93, 6.39, 41.25], [-9.22, 7.96, 39.63], [-5.01, 9.43, 39.63], [-5.9, 10.26, 39.63], [-4.13, 8.6, 39.63], [-7.42, 10.16, 38.0], [-6.81, 7.23, 37.99], [-7.75, 8.0, 38.01], [-5.87, 6.45, 37.98], [-9.22, 7.95, 36.42], [-5.0, 9.43, 36.36], [-5.96, 10.19, 36.37], [-4.05, 8.67, 36.34], [-7.44, 10.15, 34.69], [-6.8, 7.23, 34.74], [-7.74, 8.0, 34.77], [-5.86, 6.46, 34.71], [-4.37, 6.54, 33.21], [-5.0, 9.47, 33.14], [-5.87, 10.33, 33.14], [-4.15, 8.61, 33.13], [-1.42, 2.82, 50.76], [2.79, 4.29, 51.06], [2.0, 5.23, 51.03], [-7.24, 12.16, 51.03], [0.38, 5.02, 49.5], [0.98, 2.08, 49.33], [0.09, 2.91, 49.33], [-8.93, 10.08, 49.33], [-1.42, 2.82, 47.69], [2.78, 4.29, 47.75], [1.86, 5.08, 47.76], [-7.1, 12.31, 47.75], [0.38, 5.02, 46.12], [0.99, 2.08, 46.11], [0.1, 2.91, 46.12], [-8.93, 10.07, 46.11], [-1.42, 2.81, 44.49], [2.79, 4.29, 44.49], [1.9, 5.12, 44.5], [-7.13, 12.27, 44.49], [0.38, 5.02, 42.87], [0.99, 2.08, 42.87], [0.1, 2.91, 42.87], [-8.93, 10.07, 42.87], [-1.42, 2.81, 41.25], [2.79, 4.29, 41.25], [1.9, 5.12, 41.25], [-7.13, 12.27, 41.25], [0.38, 5.02, 39.63], [0.99, 2.08, 39.63], [0.1, 2.91, 39.63], [-8.93, 10.07, 39.63], [-1.42, 2.81, 38.01], [2.78, 4.28, 38.01], [1.85, 5.06, 38.02], [-7.09, 12.31, 38.0], [0.37, 5.0, 36.44], [0.98, 2.07, 36.39], [0.04, 2.84, 36.4], [-8.89, 10.11, 36.37], [-1.45, 2.79, 34.7], [2.77, 4.27, 34.8], [1.86, 5.07, 34.82], [-7.12, 12.28, 34.79], [-9.25, 7.95, 33.31], [0.98, 2.05, 33.2], [0.15, 2.95, 33.24], [-9.0, 9.97, 33.17]], "relaxed_positions_A": [[-8.11, 7.06, 6.54], [-9.9, 8.66, 6.85], [-4.5, 10.87, 8.88], [-6.3, 9.28, 9.18], [-8.1, 8.24, 11.9], [-6.3, 11.05, 12.2], [-4.5, 8.85, 14.27], [-6.3, 10.44, 14.56], [-8.1, 7.19, 17.16], [-9.91, 8.79, 17.46], [-4.5, 10.99, 19.53], [-6.3, 9.4, 19.82], [-8.1, 8.24, 22.42], [-6.3, 11.05, 22.72], [-4.5, 8.85, 24.79], [-6.3, 10.44, 25.08], [-8.09, 7.05, 27.83], [-9.9, 8.67, 28.04], [-4.51, 10.86, 30.19], [-6.35, 9.3, 30.47], [-0.9, 7.06, 6.54], [-2.7, 8.66, 6.85], [-0.9, 6.47, 8.88], [-2.7, 4.87, 9.18], [-4.5, 3.83, 11.9], [-2.7, 6.64, 12.2], [-0.9, 4.44, 14.27], [-2.7, 6.03, 14.56], [-0.9, 7.19, 17.16], [-2.7, 8.79, 17.46], [-0.9, 6.58, 19.53], [-2.7, 4.99, 19.82], [-4.5, 3.83, 22.42], [-2.7, 6.64, 22.72], [-0.9, 4.44, 24.79], [-2.7, 6.03, 25.08], [-0.91, 7.16, 27.69], [-2.73, 8.72, 28.03], [-0.89, 6.58, 30.04], [-2.62, 4.85, 30.37], [-4.5, 7.06, 6.54], [-6.3, 8.66, 6.85], [-4.5, 6.47, 8.88], [-2.7, 9.28, 9.18], [-4.5, 8.24, 11.9], [-6.3, 6.64, 12.2], [-4.5, 4.44, 14.27], [-6.3, 6.03, 14.56], [-4.5, 7.19, 17.16], [-6.3, 8.79, 17.46], [-4.5, 6.58, 19.53], [-2.7, 9.4, 19.82], [-4.5, 8.24, 22.42], [-6.3, 6.64, 22.72], [-4.5, 4.44, 24.79], [-6.3, 6.03, 25.08], [-4.52, 7.11, 27.86], [-6.32, 8.68, 28.09], [-4.48, 6.41, 30.29], [-2.73, 9.17, 30.44], [-8.11, 11.46, 6.54], [0.9, 4.25, 6.85], [-8.1, 10.87, 8.88], [-9.9, 9.28, 9.18], [2.7, 3.83, 11.9], [0.9, 2.24, 12.2], [-8.1, 8.85, 14.27], [0.9, 1.63, 14.56], [-8.1, 11.6, 17.16], [0.9, 4.38, 17.46], [-8.1, 10.99, 19.53], [-9.91, 9.4, 19.82], [2.7, 3.83, 22.42], [0.9, 2.24, 22.72], [-8.1, 8.85, 24.79], [0.9, 1.63, 25.08], [-8.1, 11.5, 27.79], [0.92, 4.32, 28.1], [-8.14, 10.9, 30.13], [-9.92, 9.31, 30.35], [-0.9, 2.65, 6.54], [-2.7, 4.25, 6.85], [-0.9, 2.06, 8.88], [0.9, 4.87, 9.18], [-0.9, 3.83, 11.9], [-2.7, 2.24, 12.2], [2.7, 4.44, 14.27], [0.9, 6.03, 14.56], [-0.9, 2.78, 17.16], [-2.7, 4.38, 17.46], [-0.9, 2.17, 19.53], [0.9, 4.99, 19.82], [-0.9, 3.83, 22.42], [-2.7, 2.24, 22.72], [2.7, 4.44, 24.79], [0.9, 6.03, 25.08], [-0.88, 2.75, 27.72], [-2.69, 4.35, 28.02], [-0.86, 2.13, 30.06], [0.92, 5.07, 30.38], [-2.62, 8.7, 50.76], [-2.02, 5.76, 51.06], [-2.8, 6.7, 51.03], [-1.24, 4.81, 51.04], [-4.42, 6.49, 49.5], [-3.82, 3.55, 49.34], [-4.71, 4.38, 49.33], [-2.93, 2.73, 49.33], [-2.62, 8.69, 47.69], [-2.02, 5.76, 47.75], [-2.95, 6.55, 47.76], [-1.09, 4.96, 47.75], [-4.42, 6.49, 46.12], [-3.82, 3.55, 46.12], [-4.7, 4.38, 46.12], [-2.93, 2.72, 46.12], [-2.62, 8.69, 44.5], [-2.01, 5.76, 44.49], [-2.9, 6.59, 44.5], [-1.13, 4.92, 44.49], [-4.42, 6.49, 42.87], [-3.82, 3.55, 42.87], [-4.7, 4.38, 42.88], [-2.93, 2.72, 42.87], [-2.62, 8.69, 41.25], [-2.01, 5.76, 41.25], [-2.9, 6.59, 41.25], [-1.13, 4.92, 41.25], [-4.42, 6.49, 39.63], [-3.82, 3.55, 39.63], [-4.7, 4.38, 39.63], [-2.93, 2.72, 39.63], [-2.6, 8.71, 37.97], [-2.02, 5.76, 38.0], [-2.94, 6.56, 37.99], [-1.1, 4.96, 38.02], [-4.39, 6.51, 36.37], [-3.82, 3.55, 36.37], [-4.73, 4.36, 36.34], [-2.9, 2.75, 36.39], [-2.56, 8.73, 34.63], [-2.02, 5.76, 34.75], [-2.9, 6.6, 34.71], [-1.14, 4.92, 34.8], [0.37, 4.96, 33.34], [-3.81, 3.53, 33.11], [-4.58, 4.49, 33.09], [-3.05, 2.58, 33.17], [-7.42, 10.17, 50.76], [-6.82, 7.23, 51.06], [-7.6, 8.17, 51.03], [-6.04, 6.28, 51.04], [-9.22, 7.96, 49.5], [-5.02, 9.43, 49.34], [-5.91, 10.26, 49.33], [-4.13, 8.61, 49.33], [-7.42, 10.16, 47.69], [-6.82, 7.23, 47.75], [-7.75, 8.02, 47.76], [-5.9, 6.43, 47.75], [-9.22, 7.96, 46.12], [-5.02, 9.43, 46.12], [-5.9, 10.26, 46.12], [-4.13, 8.6, 46.12], [-7.42, 10.16, 44.5], [-6.82, 7.23, 44.49], [-7.71, 8.06, 44.5], [-5.93, 6.39, 44.49], [-9.22, 7.96, 42.87], [-5.02, 9.43, 42.87], [-5.9, 10.26, 42.88], [-4.13, 8.6, 42.87], [-7.42, 10.16, 41.25], [-6.82, 7.23, 41.25], [-7.71, 8.06, 41.25], [-5.93, 6.39, 41.25], [-9.22, 7.96, 39.63], [-5.02, 9.43, 39.63], [-5.9, 10.26, 39.63], [-4.13, 8.6, 39.63], [-7.42, 10.16, 37.99], [-6.81, 7.23, 38.0], [-7.75, 8.0, 38.01], [-5.87, 6.45, 37.98], [-9.22, 7.95, 36.42], [-5.01, 9.43, 36.36], [-5.96, 10.2, 36.37], [-4.05, 8.67, 36.34], [-7.43, 10.15, 34.68], [-6.8, 7.23, 34.74], [-7.74, 8.0, 34.78], [-5.85, 6.46, 34.7], [-4.38, 6.54, 33.2], [-5.01, 9.47, 33.15], [-5.88, 10.34, 33.15], [-4.16, 8.6, 33.13], [-1.42, 2.82, 50.76], [2.78, 4.29, 51.06], [2.0, 5.23, 51.03], [-7.24, 12.16, 51.04], [0.38, 5.02, 49.5], [0.98, 2.08, 49.34], [0.09, 2.91, 49.33], [-8.93, 10.08, 49.33], [-1.42, 2.82, 47.69], [2.78, 4.29, 47.75], [1.86, 5.08, 47.76], [-7.1, 12.31, 47.75], [0.38, 5.02, 46.12], [0.99, 2.08, 46.12], [0.1, 2.91, 46.12], [-8.93, 10.07, 46.12], [-1.42, 2.81, 44.5], [2.79, 4.29, 44.49], [1.9, 5.12, 44.5], [-7.13, 12.27, 44.49], [0.38, 5.02, 42.87], [0.99, 2.08, 42.87], [0.1, 2.91, 42.88], [-8.93, 10.07, 42.87], [-1.42, 2.81, 41.25], [2.79, 4.29, 41.25], [1.9, 5.12, 41.25], [-7.13, 12.27, 41.25], [0.38, 5.02, 39.63], [0.99, 2.08, 39.63], [0.1, 2.91, 39.63], [-8.93, 10.07, 39.63], [-1.42, 2.8, 38.0], [2.78, 4.28, 38.02], [1.84, 5.06, 38.02], [-7.09, 12.31, 38.01], [0.36, 5.0, 36.43], [0.97, 2.06, 36.39], [0.03, 2.84, 36.4], [-8.89, 10.11, 36.38], [-1.45, 2.78, 34.68], [2.77, 4.27, 34.8], [1.85, 5.06, 34.81], [-7.11, 12.29, 34.79], [-9.24, 7.95, 33.31], [0.98, 2.05, 33.2], [0.14, 2.94, 33.23], [-8.99, 9.97, 33.17]], "largest_force_eV_per_A": 0.071}, "run_times": ["structure search with the learned potential PET-MAD and D3 (244 atoms): 691 s on 16 vCPUs (AMD EPYC).", "r²SCAN+rVV10 potentials and edges of a bulk crystal in our DFT code, 2 runs (4 to 8 atoms): 4 to 6 s each on 16 vCPUs (AMD EPYC, Intel Xeon).", "HSE06 band edges of a bulk crystal in our DFT code, 2 runs (4 to 8 atoms): 6 s each on 16 vCPUs (AMD EPYC).", "r²SCAN+rVV10 relaxation of a slab in our DFT code, 3 runs (100 to 244 atoms): 98 to 482 s each on 16 vCPUs (AMD EPYC).", "r²SCAN+rVV10 single point of a slab in our DFT code, 3 runs (100 to 244 atoms): 44 to 390 s each on 16 vCPUs (AMD EPYC)."]}